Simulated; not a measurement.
{"material": "amorphous Si₅₇Al₃₃Y₁₀ oxide", "family": "silicate, aluminate and oxynitride glasses", "design": {"Al": 33, "Mg": 0, "Sr": 0, "La": 0, "Y": 10, "Sc": 0, "Ta": 0, "Ti": 0, "nitrogen": 0}, "nominal_atomic_percent": {"Si": 20.47, "Al": 11.85, "Y": 3.59, "O": 64.09}, "method": "One small cell of this glass, which a learned potential quenched from the melt. r²SCAN in the DFT code relaxed the atoms without spin, in a cell whose volume the potential had set, and HSE06 was run on the result. A gap lies between a cell's highest filled and lowest empty levels at Γ, so tail and defect states count. The formation energy is from the elements' crystals and O₂ and N₂ molecules, with no correction. The quench is many orders of magnitude faster than any real melt's, and the glass has no hydrogen or pores, so a deposited film may be denser or lighter. This composition may crystallise or unmix when it is really melted.", "check_against_measurements": "None of these values has been checked against measurements.", "atoms_in_the_cell": {"Al": 9, "O": 50, "Si": 16, "Y": 3}, "shows_crystalline_order": false, "formation_energy_ev_per_atom": -3.088, "r2scan_gap_ev": 4.924, "hse06_gap_ev": 6.04, "relaxation": {"converged": true, "steps": 7, "energy_change_ev": -0.084, "largest_force_left_ev_per_angstrom": 0.036}, "structure_from_the_learned_potential": {"cubic_cell_side_angstrom": 10.292, "positions_angstrom": {"Al": [[2.841, 5.627, 7.924], [0.353, 8.253, 2.543], [1.024, 4.848, 4.901], [5.158, 2.06, 6.77], [7.963, 1.834, 6.09], [3.694, 6.981, 0.583], [5.243, 9.445, 7.832], [7.648, 9.617, 2.931], [2.541, 9.95, 3.853]], "O": [[7.723, 2.713, 0.205], [3.059, 5.787, 9.692], [4.35, 0.563, 0.409], [9.008, 0.551, 5.491], [4.387, 7.435, 4.116], [7.734, 1.115, 3.149], [7.302, 9.28, 1.222], [3.346, 2.915, 1.151], [1.819, 0.543, 10.07], [9.188, 7.048, 7.823], [2.936, 8.531, 0.468], [1.298, 3.245, 5.564], [8.265, 5.291, 3.329], [3.964, 9.89, 4.773], [8.575, 4.808, 9.013], [0.061, 8.476, 6.067], [8.484, 3.244, 5.106], [5.859, 0.84, 7.811], [0.179, 9.231, 1.18], [3.106, 6.246, 2.061], [6.367, 9.022, 9.166], [9.315, 9.028, 3.615], [9.605, 0.532, 9.579], [0.937, 1.608, 7.509], [4.293, 5.588, 6.99], [3.455, 2.09, 6.607], [2.373, 5.816, 4.531], [0.025, 6.624, 2.317], [0.984, 0.181, 4.529], [5.487, 8.556, 6.387], [0.34, 4.204, 3.367], [8.493, 1.838, 7.767], [3.641, 9.594, 8.471], [0.112, 1.563, 1.662], [7.87, 7.093, 10.083], [6.636, 5.279, 5.471], [2.693, 0.749, 2.535], [6.432, 9.059, 3.978], [6.482, 3.502, 3.511], [2.185, 3.912, 8.071], [9.669, 4.482, 1.071], [10.238, 2.993, 9.473], [10.109, 5.829, 5.66], [1.963, 8.264, 3.405], [5.942, 3.54, 7.248], [5.408, 7.281, 0.685], [6.284, 1.646, 5.309], [5.156, 1.506, 2.688], [1.535, 6.673, 7.448], [6.659, 6.1, 7.929]], "Si": [[3.855, 1.491, 1.706], [0.399, 0.393, 0.596], [9.655, 5.221, 2.53], [8.883, 3.731, 10.144], [6.372, 1.902, 3.631], [3.174, 9.891, 9.967], [6.678, 8.113, 0.212], [7.478, 4.397, 4.433], [9.965, 9.629, 5.052], [2.026, 2.719, 6.928], [5.825, 5.13, 6.916], [9.956, 1.712, 8.47], [8.064, 6.296, 8.678], [0.121, 6.972, 6.756], [5.106, 8.734, 4.832], [2.991, 6.879, 3.526]], "Y": [[10.131, 2.044, 3.731], [1.929, 4.039, 0.16], [7.134, 0.844, 9.643]]}}, "structure_relaxed_by_dft": {"cubic_cell_side_angstrom": 10.292, "positions_angstrom": {"Al": [[2.868, 5.663, 7.911], [0.354, 8.252, 2.558], [1.012, 4.857, 4.911], [5.167, 2.06, 6.74], [7.931, 1.849, 6.105], [3.703, 6.992, 0.593], [5.258, 9.439, 7.817], [7.637, 9.613, 2.934], [2.54, 9.942, 3.87]], "O": [[7.758, 2.701, 0.226], [3.095, 5.809, 9.679], [4.351, 0.556, 0.419], [8.995, 0.582, 5.473], [4.391, 7.422, 4.102], [7.719, 1.118, 3.124], [7.311, 9.295, 1.212], [3.328, 2.891, 1.164], [1.832, 0.539, 10.089], [9.188, 7.037, 7.833], [2.938, 8.536, 0.465], [1.302, 3.271, 5.6], [8.228, 5.271, 3.298], [3.971, 9.88, 4.779], [8.558, 4.8, 9.038], [0.044, 8.487, 6.077], [8.441, 3.244, 5.093], [5.888, 0.844, 7.788], [0.188, 9.212, 1.18], [3.079, 6.231, 2.044], [6.379, 9.041, 9.164], [9.315, 9.04, 3.621], [9.629, 0.524, 9.575], [0.97, 1.618, 7.539], [4.306, 5.568, 6.964], [3.464, 2.105, 6.614], [2.364, 5.814, 4.538], [0.001, 6.622, 2.35], [0.971, 0.195, 4.537], [5.488, 8.527, 6.385], [0.315, 4.196, 3.39], [8.522, 1.841, 7.775], [3.663, 9.606, 8.462], [0.092, 1.534, 1.668], [7.865, 7.096, 10.082], [6.626, 5.322, 5.441], [2.672, 0.715, 2.528], [6.424, 9.061, 3.976], [6.426, 3.498, 3.512], [2.211, 3.938, 8.085], [9.679, 4.488, 1.081], [10.259, 3.008, 9.479], [10.093, 5.849, 5.647], [1.963, 8.262, 3.407], [5.992, 3.531, 7.179], [5.409, 7.319, 0.691], [6.272, 1.616, 5.291], [5.131, 1.474, 2.701], [1.542, 6.678, 7.427], [6.656, 6.086, 7.929]], "Si": [[3.836, 1.464, 1.712], [0.417, 0.372, 0.599], [9.643, 5.212, 2.542], [8.903, 3.726, 10.158], [6.356, 1.892, 3.62], [3.187, 9.888, 9.958], [6.679, 8.128, 0.206], [7.435, 4.399, 4.412], [9.953, 9.642, 5.067], [2.043, 2.741, 6.952], [5.843, 5.133, 6.889], [9.981, 1.717, 8.489], [8.058, 6.288, 8.691], [0.112, 6.97, 6.76], [5.102, 8.714, 4.833], [2.995, 6.858, 3.528]], "Y": [[10.093, 2.026, 3.714], [1.985, 4.076, 0.161], [7.143, 0.847, 9.649]]}}, "run_times": ["a learned potential's quench at 7 K/ps in LAMMPS, 4 melts to a run, 4 runs (401 atoms): 4,497 to 4,529 s each on 4 vCPUs (AMD EPYC).", "a learned potential's quench of 6 small cells in LAMMPS (78 atoms): 224 s on 4 vCPUs (AMD EPYC).", "r²SCAN relaxation, 6 runs (78 atoms): 16 to 79 s each on 16 vCPUs (AMD EPYC, Intel Xeon).", "r²SCAN single point, 6 runs (78 atoms): 6 to 12 s each on 16 vCPUs (AMD EPYC).", "HSE06 single point, 6 runs (78 atoms): 13 to 21 s each on 16 vCPUs (AMD EPYC, Intel Xeon)."]}